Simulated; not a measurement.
{"material": "P6/mmm YSi₂(10-11) on Fdd2 Au₂O₃(010)", "family": "metals on semiconductors and insulators", "design": {"substrate": "Au2O3", "film": "YSi2 P6/mmm", "fit": 1}, "method": "One abrupt interface between two stoichiometric slabs in vacuum, at 0 K, with the film strained to the substrate. Indices are on the axes of each space group's standard setting. Each crystal was relaxed beforehand in r²SCAN+rVV10 in VASP. The learned potential PET-MAD ranked its faces and endings, and with D3 chose the arrangement, and but for magnetic metals and some other magnets set the film's thinning and inner displacements and each slab's far face, which DFT holds as they are. r²SCAN+rVV10 in our DFT code (PAW, 480 eV, dipole correction) relaxed up to 6 Å on each side of the interface, and the same atoms of each slab alone, for up to three pairs of endings. The values are those of the pair with the highest work of separation less the cost of its two cuts, which is the potential's less what the bare slabs gain in DFT. Band edges are those of the unstrained bulk crystals in HSE06, plus any spin–orbit shift, lined up by the atoms' potentials in each slab's middle, and followed to the interface along any field there. The spin–orbit shifts of Au₂O₃ are from r²SCAN in VASP.", "check_against_measurements": {"summary": "The barriers were compared with published measurements on 249 pairs, whatever face was measured and with a pair's two barriers related by its measured gap, and were 0.45 eV off for electrons and 0.53 for holes (root mean square), with the largest misses on wide gaps. Their differences between two substrates under one metal beat predicting none, though for electrons only narrowly without the gaps of over 5 eV, but those between two metals on one substrate didn't: they were 0.44 eV off against 0.38, though 70% of those measured at 0.2 eV or more had the right sign. The works were compared with those of 62 pairs, mostly from liquid drops on ceramics or glass and then raised by 28% (the median by which the solid metals' calculated surface energies exceed their liquids' measured surface tensions), and were 0.76 J/m² too high on average, most of all on nitrides, SiC and diamond, and their differences were worse than predicting none (1.04 against 0.54 J/m²). The dipole is unchecked. Where two metals' barriers were calculated to differ by 0.65 eV or more, the measured difference was typically a third of that, so a ranking of metals is the calculation's, and may not hold in real contacts. The 25 electron barriers that were calculated at 0.6 eV or less, with 1.5 eV or more for holes, were 0.5 eV too low on average. About a fifth of the library was added after this comparison: most of its magnets, ordered alloys and semimetals, every crystal of over 24 atoms, and those with Pr, Nd or a noble gas. Eleven electron barriers with those metals, seven of them Cr's, were then 0.77 eV off, or 0.43 without Cr on BN, which was 2.2 eV too low. Three more were stopped unfinished.", "properties": {"electron barrier": {"bar": "missed, with an error in a change of substrate of 0.63 eV, against a bar of 0.40 and 1.31 for predicting no change", "least_change_taken_as_resolved": "0.65 eV"}, "hole barrier": {"bar": "missed, with an error in a change of substrate of 0.80 eV, against a bar of 0.40 and 1.71 for predicting no change", "least_change_taken_as_resolved": "0.8 eV"}}, "failed": {"a barrier's change between two metals on one substrate": "an error of 0.44 eV, against a bar of 0.40 and 0.38 for predicting no change", "work of separation": "an error in a change of 1.04 J/m², against a bar of 0.45 and 0.54 for predicting no change"}}, "known_limit": "Against measurements of liquid metals on crystals with a gap, this method's works of separation did worse than predicting no change. They are those of ideal, clean faces, and can be many times the measured ones, above all on diamond, SiC and nitrides. Our DFT code often warns that a k-mesh, which is shifted off Γ, lacks the crystal's symmetry. For 107 bulk crystals with that warning, the HSE06 gaps were within 0.1 eV of VASP's. Its effect on the slabs is untested.", "warnings": ["Nothing tests how far the two crystals would react in time, or whether this interface could be grown. Other faces, endings or oxygen contents can give very different values."], "caution": "Some of these results are doubtful; see the notes after them.", "substrate": {"formula": "Au2O3", "space_group": "Fdd2", "lattice_lengths_A": [10.542, 12.862, 3.847], "face": "(010)", "cells_in_the_ending": 1, "outer_planes_before_relaxing": "O, Au at 0.5 Å, O at 1.1 Å, Au at 1.6 Å", "on_the_relaxed_bare_face": "each element's outermost atom lies at a depth of 0.0 Å for O and 0.5 Å for Au", "hse06_gap_eV": 2.47, "r2scan_rvv10_gap_without_spin_orbit_coupling_eV": 1.28, "spin_orbit_coupling_included": true, "bare_ionisation_energy_eV": 7.57, "bare_electron_affinity_eV": 5.09}, "film": {"formula": "YSi2", "space_group": "P6/mmm", "lattice_lengths_A": [4.067, 4.067, 3.975], "face": "(10-11)", "cells_in_the_ending": 1, "outer_planes_before_relaxing": "Si, Y at 0.4 Å, Si at 0.9 Å, Si at 2.6 Å", "on_the_relaxed_bare_face": "each element's outermost atom lies at a depth of 0.0 Å for Si and 0.8 Å for Y", "note": "The lattice lengths are the unstrained crystal's, and the bare levels the strained film's.", "bare_work_function_eV": 4.12}, "fit": "2 cells of YSi₂(10-11) on 2 of Au₂O₃(010), with [2-1-1-3] along [101], in 40.6 Å² and 100 atoms; the film is strained by −1.2% and −5.0% in the plane and +4.2% along its normal", "values": {"electron_barrier_eV": 1.61, "hole_barrier_eV": 0.86, "work_of_separation_J_per_m2": 5.93, "shortest_distance_across_A": 1.63, "interface_dipole_eV": -2.59}, "standard_errors": {}, "definitions": {"electron_barrier_eV": "The substrate's conduction edge less the Fermi level.", "hole_barrier_eV": "The Fermi level less the substrate's valence edge.", "work_of_separation_J_per_m2": "The energy to part the interface into two relaxed slabs, with the film still strained.", "shortest_distance_across_A": "The shortest distance between an atom of the substrate and one of the film.", "interface_dipole_eV": "How far joining raises the film's levels against the substrate's, from where a common vacuum level puts them."}, "search": ["the learned potential PET-MAD, with D3's dispersion, relaxed 32 placings, and has a work of separation of 6.21 J/m² for this one", "Au₂O₃ ends, before relaxing and in one cell of its face, in O, Au at 0.5 Å, O at 1.1 Å, Au at 1.6 Å", "YSi₂ ends, before relaxing and in one cell of its face, in Si, Y at 0.4 Å, Si at 0.9 Å, Si at 2.6 Å"], "other_endings": [], "bonding": "shortest distance across 1.63 Å (Si–O, the film's atom first); contacts within 1.17 times their covalent radii and 0.7 Å of both atoms' shortest: Si–O 9.9 per nm² at 1.63–1.83 Å, Y–O 12.3 per nm² at 1.96–2.26 Å, Si–Au 4.9 per nm² at 2.25–2.35 Å", "structure": {"cell_A": [[1.923, 5.271, 0.0], [-7.694, 0.0, 0.0], [0.0, 0.0, 50.4]], "symbols": "O Au O Au O O Au O Au O O Au O Au O O Au O Au O O Au O Au O O Au O Au O O Au O Au O O Au O Au O O Au O Au O O Au O Au O O Au O Au O O Au O Au O O Au O Au O O Au O Au O Si Y Si Si Y Si Si Y Si Si Y Si Si Y Si Si Y Si Si Y Si Si Y Si Si Y Si Si Y Si", "substrate_atoms": 70, "positions_from_the_learned_potential_A": [[-4.68, 2.66, 7.41], [-3.28, 1.39, 7.92], [-0.0, 5.27, 8.19], [-5.01, 3.85, 8.93], [-2.52, 2.45, 9.55], [-5.31, 5.09, 10.56], [-1.97, 1.24, 11.05], [-4.56, 2.63, 11.64], [-1.95, 4.04, 12.21], [-1.44, 0.19, 12.68], [-2.4, 2.83, 13.78], [-0.98, 1.4, 14.25], [-3.59, 0.0, 14.84], [-2.91, 3.87, 15.43], [-4.33, 2.44, 15.9], [-3.36, 5.08, 17.0], [-3.87, 1.23, 17.47], [-2.62, 2.64, 18.06], [-3.87, 4.04, 18.64], [-3.36, 0.19, 19.11], [-4.33, 2.83, 20.21], [-2.91, 1.4, 20.68], [-1.66, 0.0, 21.27], [-4.83, 3.87, 21.86], [-2.4, 2.44, 22.33], [-5.29, 5.08, 23.43], [-1.95, 1.23, 23.95], [-4.59, 2.62, 24.53], [-1.98, 4.08, 25.08], [-1.43, 0.17, 25.53], [-2.5, 2.98, 26.65], [-1.05, 2.35, 27.88], [-3.43, 0.41, 27.71], [-3.54, 3.42, 28.59], [-4.87, 1.98, 30.88], [-0.83, 2.66, 7.41], [-7.13, 1.39, 7.92], [-3.85, 5.27, 8.19], [-1.16, 3.85, 8.93], [-6.37, 2.45, 9.55], [-1.47, 5.09, 10.56], [-5.82, 1.24, 11.05], [-0.72, 2.63, 11.64], [-5.8, 4.04, 12.21], [-5.29, 0.19, 12.68], [-6.25, 2.83, 13.78], [-4.83, 1.4, 14.25], [-7.43, 0.0, 14.84], [0.94, 3.87, 15.43], [-0.48, 2.44, 15.9], [0.48, 5.08, 17.0], [-0.02, 1.23, 17.47], [-6.47, 2.64, 18.06], [-0.02, 4.04, 18.64], [-7.21, 0.19, 19.11], [-0.48, 2.83, 20.21], [-6.75, 1.4, 20.68], [-5.51, 0.0, 21.27], [-0.98, 3.87, 21.86], [-6.25, 2.44, 22.33], [-1.44, 5.08, 23.43], [-5.81, 1.22, 23.91], [-0.73, 2.66, 24.54], [-5.88, 4.05, 25.03], [-5.35, 0.16, 25.52], [-6.36, 2.94, 26.62], [-4.86, 1.64, 27.08], [0.08, 1.69, 29.55], [1.32, 4.05, 28.39], [-2.09, 0.57, 30.75], [-5.86, 4.17, 42.99], [-3.06, 4.46, 42.17], [-4.99, 2.19, 42.05], [-5.84, 1.15, 40.11], [-5.88, 4.11, 39.69], [-3.02, 4.48, 39.18], [-4.02, 3.22, 37.48], [-5.94, 0.97, 36.97], [-5.95, 3.99, 36.47], [0.77, 2.8, 34.71], [-3.96, 3.19, 34.31], [-5.93, 0.95, 33.71], [-5.0, 4.98, 32.0], [0.84, 2.77, 31.35], [-3.75, 3.24, 30.93], [-2.98, 1.53, 42.99], [-0.18, 1.82, 42.17], [-0.19, 4.83, 42.05], [-1.03, 3.78, 40.11], [-2.99, 1.47, 39.69], [-0.13, 1.85, 39.18], [-1.13, 0.58, 37.48], [-1.14, 3.6, 36.97], [-3.06, 1.35, 36.47], [-4.0, 0.18, 34.71], [-1.1, 0.59, 34.39], [-1.11, 3.65, 33.59], [-1.99, 2.03, 32.03], [-4.01, 0.33, 29.61], [-0.59, 0.29, 30.05]], "relaxed_positions_A": [[-4.68, 2.66, 7.41], [-3.28, 1.39, 7.92], [-0.0, 5.27, 8.19], [-5.01, 3.85, 8.93], [-2.52, 2.45, 9.55], [-5.31, 5.09, 10.56], [-1.97, 1.24, 11.05], [-4.56, 2.63, 11.64], [-1.95, 4.04, 12.21], [-1.44, 0.19, 12.68], [-2.4, 2.83, 13.78], [-0.98, 1.4, 14.25], [-3.59, 0.0, 14.84], [-2.91, 3.87, 15.43], [-4.33, 2.44, 15.9], [-3.36, 5.08, 17.0], [-3.87, 1.23, 17.47], [-2.62, 2.64, 18.06], [-3.87, 4.04, 18.64], [-3.36, 0.19, 19.11], [-4.33, 2.83, 20.21], [-2.91, 1.4, 20.68], [-1.66, 0.0, 21.27], [-4.83, 3.87, 21.86], [-2.4, 2.44, 22.33], [-5.29, 5.08, 23.43], [-1.96, 1.23, 23.94], [-4.62, 2.64, 24.52], [-2.0, 4.09, 25.08], [-1.47, 0.16, 25.52], [-2.53, 2.99, 26.64], [-1.06, 2.35, 27.84], [-3.46, 0.46, 27.64], [-3.52, 3.41, 28.55], [-4.77, 1.89, 30.79], [-0.83, 2.66, 7.41], [-7.13, 1.39, 7.92], [-3.85, 5.27, 8.19], [-1.16, 3.85, 8.93], [-6.37, 2.45, 9.55], [-1.47, 5.09, 10.56], [-5.82, 1.24, 11.05], [-0.72, 2.63, 11.64], [-5.8, 4.04, 12.21], [-5.29, 0.19, 12.68], [-6.25, 2.83, 13.78], [-4.83, 1.4, 14.25], [-7.43, 0.0, 14.84], [0.94, 3.87, 15.43], [-0.48, 2.44, 15.9], [0.48, 5.08, 17.0], [-0.02, 1.23, 17.47], [-6.47, 2.64, 18.06], [-0.02, 4.04, 18.64], [-7.21, 0.19, 19.11], [-0.48, 2.83, 20.21], [-6.75, 1.4, 20.68], [-5.51, 0.0, 21.27], [-0.98, 3.87, 21.86], [-6.25, 2.44, 22.33], [-1.44, 5.08, 23.43], [-5.82, 1.23, 23.9], [-0.77, 2.67, 24.51], [-5.9, 4.07, 25.03], [-5.38, 0.15, 25.52], [-6.45, 2.93, 26.6], [-4.94, 1.65, 27.06], [0.1, 1.66, 29.52], [1.24, 4.04, 28.39], [-2.03, 0.66, 30.78], [-5.89, 4.2, 43.0], [-3.1, 4.49, 42.18], [-5.03, 2.22, 42.06], [-5.88, 1.18, 40.12], [-5.91, 4.14, 39.69], [-3.05, 4.51, 39.19], [-4.05, 3.25, 37.49], [-5.98, 1.0, 36.98], [-5.98, 4.02, 36.48], [0.78, 2.8, 34.7], [-3.96, 3.19, 34.35], [-5.89, 0.96, 33.66], [-4.98, 4.91, 31.99], [0.95, 2.66, 31.28], [-3.72, 3.19, 30.88], [-3.01, 1.56, 43.0], [-0.21, 1.86, 42.18], [-0.22, 4.86, 42.06], [-1.07, 3.81, 40.12], [-3.03, 1.51, 39.69], [-0.17, 1.88, 39.19], [-1.17, 0.62, 37.49], [-1.17, 3.64, 36.98], [-3.1, 1.39, 36.48], [-3.98, 0.16, 34.72], [-1.1, 0.59, 34.4], [-1.07, 3.64, 33.5], [-2.01, 2.0, 32.03], [-3.86, 0.24, 29.55], [-0.55, 0.26, 30.06]], "largest_force_eV_per_A": 0.06}, "notes_on_the_results": {"warnings": ["Alone, the slab of Au₂O₃ has states deep in its gap, as a face that isn't fully reconstructed does. Its bare levels, the dipole and the work may therefore be far from a real surface's, and so may the line-up where the crystals hardly bond.", "The joined cell has rearranged, moving an atom of O in Au₂O₃ by 3.1 Å and an atom of Y in YSi₂ by 2.0 Å, and another search could end elsewhere.", "The crystals have begun to react or mix, and the values include that. These atoms have lost at least half of their shortest bonds to their own crystal, and are bonded to the other: 1 O of Au₂O₃ (from Au to Y), 2 Au of Au₂O₃ (from O to Si), 3 O of Au₂O₃ (from Au to Si), 1 Y of YSi₂ (from Si to O) and 1 Si of YSi₂ (from Si to O)."]}, "run_times": ["structure search with the learned potential PET-MAD and D3 (100 atoms): 434 s on 16 vCPUs (AMD EPYC).", "r²SCAN+rVV10 potentials and edges of a bulk crystal in our DFT code (10 atoms): 10 s on 16 vCPUs (AMD EPYC).", "HSE06 band edges of a bulk crystal in our DFT code (10 atoms): 13 s on 16 vCPUs (AMD EPYC).", "r²SCAN+rVV10 relaxation of a slab in our DFT code, 3 runs (30 to 100 atoms): 30 to 200 s each on 16 vCPUs (AMD EPYC).", "r²SCAN+rVV10 single point of a slab in our DFT code, 3 runs (30 to 100 atoms): 16 to 292 s each on 16 vCPUs (AMD EPYC).", "HSE06 band edges of Au₂O₃, at listed points and over the zone, in our DFT code (10 atoms): 18 s on 16 vCPUs (AMD EPYC)."]}